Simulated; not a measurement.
{"material": "Pnma Sr₂Si(001) on P3₁21 GeO₂(10-10)", "family": "junctions of semiconductors and insulators", "design": {"substrate": "GeO2 P3_121", "film": "Sr2Si", "fit": 1}, "method": "One abrupt interface between two stoichiometric slabs in vacuum, at 0 K, with the film strained to the substrate. Indices are on the axes of each space group's standard setting. Each crystal was relaxed beforehand in r²SCAN+rVV10 in VASP. The learned potential PET-MAD ranked its faces and endings, and with D3 chose the arrangement, and but for magnetic metals and some other magnets set the film's thinning and inner displacements and each slab's far face, which DFT holds as they are. r²SCAN+rVV10 in our DFT code (PAW, 480 eV, dipole correction) relaxed up to 6 Å on each side of the interface, and the same atoms of each slab alone, for up to three pairs of endings. The values are those of the pair with the highest work of separation less the cost of its two cuts, which is the potential's less what the bare slabs gain in DFT. Band edges are those of the unstrained bulk crystals in HSE06, plus any spin–orbit shift from r²SCAN in VASP, lined up by the atoms' potentials in each slab's middle, and followed to the interface along any field there.", "check_against_measurements": {"summary": "The valence offsets were compared with published measurements on 103 pairs, whatever face was measured, and the conduction offsets on 40, many of them derived from measured gaps. They were 0.91 and 0.93 eV off (root mean square). Half of the valence offsets were within 0.38 eV, but 19 missed by over 1 eV, and the worst by 3.9 eV. Sorted afterwards, those with a face that is said to be made neutral by a partly filled plane, or with a warning of a field, did no better than predicting no change, and those with a gap of over 6 eV were about 1.2 eV off. The work and the dipole are unchecked. About a fifth of the library was added after this comparison: most of its magnets, ordered alloys and semimetals, every crystal of over 24 atoms, and those with Pr, Nd or a noble gas.", "properties": {"valence offset": {"bar": "missed, with a mean error in a change of 0.92 eV, against a bar of 0.35 and 1.76 for predicting no change", "least_change_taken_as_resolved": "0.95 eV"}, "conduction offset": {"bar": "missed, with a mean error in a change of 0.70 eV, against a bar of 0.35 and 1.42 for predicting no change", "least_change_taken_as_resolved": "0.95 eV"}}}, "warnings": ["Nothing tests how far the two crystals would react in time, or whether this interface could be grown. Other faces, endings or oxygen contents can give very different values."], "caution": "Some of these results are doubtful; see the notes after them.", "substrate": {"formula": "GeO2", "space_group": "P3_121", "lattice_lengths_A": [4.927, 4.927, 5.651], "face": "(10-10)", "cells_in_the_ending": 1, "outer_planes_before_relaxing": "O, GeO at 0.5 Å, GeO at 1.2 Å, O at 1.6 Å", "on_the_relaxed_bare_face": "each element's outermost atom lies at a depth of 0.0 Å for O and 0.6 Å for Ge", "hse06_gap_eV": 5.43, "r2scan_rvv10_gap_without_spin_orbit_coupling_eV": 4.14, "spin_orbit_coupling_included": true, "bare_ionisation_energy_eV": 9.59, "bare_electron_affinity_eV": 4.16}, "film": {"formula": "Sr2Si", "space_group": "Pnma", "lattice_lengths_A": [8.091, 5.12, 9.56], "face": "(001)", "cells_in_the_ending": 1, "outer_planes_before_relaxing": "Sr, SrSi at 0.8 Å, SrSi at 2.5 Å", "on_the_relaxed_bare_face": "each element's outermost atom lies at a depth of 0.0 Å for Sr and 0.8 Å for Si", "note": "The lattice lengths are the unstrained crystal's, and the bare levels the strained film's.", "hse06_gap_eV": 0.79, "r2scan_rvv10_gap_without_spin_orbit_coupling_eV": 0.59, "spin_orbit_coupling_included": true, "bare_ionisation_energy_eV": 2.75, "bare_electron_affinity_eV": 1.95}, "fit": "2 cells of Sr₂Si(001) on 3 of GeO₂(10-10), with [010] along [1-210], in 83.5 Å² and 195 atoms; the film is strained by +4.8% and −3.8% in the plane and +0.0% along its normal", "values": {"valence_offset_eV": 3.99, "conduction_offset_eV": -0.65, "work_of_separation_J_per_m2": 2.88, "shortest_distance_across_A": 1.73, "interface_dipole_eV": -2.86, "alignment": "straddling (type I), with the lower conduction edge in Sr₂Si and the higher valence edge in Sr₂Si"}, "standard_errors": {}, "definitions": {"valence_offset_eV": "The film's valence edge less the substrate's.", "conduction_offset_eV": "The film's conduction edge less the substrate's.", "work_of_separation_J_per_m2": "The energy to part the interface into two relaxed slabs, with the film still strained.", "shortest_distance_across_A": "The shortest distance between an atom of the substrate and one of the film.", "interface_dipole_eV": "How far joining raises the film's levels against the substrate's, from where a common vacuum level puts them."}, "search": ["the learned potential PET-MAD, with D3's dispersion, relaxed 32 placings of 2 pairs of endings, and has a work of separation of 2.98 J/m² for this one", "GeO₂ ends, before relaxing and in one cell of its face, in O, GeO at 0.5 Å, GeO at 1.2 Å, O at 1.6 Å", "Sr₂Si ends, before relaxing and in one cell of its face, in Sr, SrSi at 0.8 Å, SrSi at 2.5 Å"], "other_endings": ["in the same DFT with GeO₂ ending in O, Ge at 0.4 Å, O at 0.7 Å, O at 1.7 Å, which ranks 1.37 J/m² behind: valence offset +4.58 eV, conduction offset −0.06 eV, dipole −2.37 eV and work of separation 1.78 J/m², with a bare ionisation energy of 9.70 eV for GeO₂ and Si–O nearest across (its joined cell's furthest atom, of Sr, moved 2.19 Å; less sure, for next to no gap in the joined cell, states deep in a bare slab's gap, a rearranged joined cell, a rearranged bare slab and the start of a reaction or of mixing)"], "bonding": "shortest distance across 1.73 Å (Si–O, the film's atom first); contacts within 1.17 times their covalent radii and 0.7 Å of both atoms' shortest: Si–O 1.2 per nm² at 1.73 Å, Si–Ge 1.2 per nm² at 2.33 Å, Sr–O 15.6 per nm² at 2.40–3.03 Å, Sr–Ge 6.0 per nm² at 2.99–3.31 Å", "structure": {"cell_A": [[4.927, 0.0, 0.0], [0.0, 16.952, 0.0], [0.0, 0.0, 57.6]], "symbols": "O Ge O O O Ge Ge O O O Ge O O O Ge Ge O O O Ge O O O Ge Ge O O O Ge O O O Ge Ge O O O Ge O O O Ge Ge O O O Ge O O O Ge Ge O O O Ge O O O Ge Ge O O O Ge O O O Ge Ge O O O Ge O O O Ge Ge O O O Ge O O O Ge Ge O O O Ge O O O Ge Ge O O O Ge O O O Ge Ge O O O Ge O O O Ge Ge O O O Ge O O O Ge Ge O O O Ge O O O Ge Ge O O Sr Si Sr Sr Si Sr Sr Si Sr Sr Si Sr Sr Si Sr Sr Si Sr Sr Si Sr Sr Si Sr Sr Si Sr Sr Si Sr Sr Si Sr Sr Si Sr Sr Si Sr Sr Si Sr Sr Si Sr Sr Si Sr Sr Si Sr Sr Si Sr Sr Si Sr Sr Si Sr", "substrate_atoms": 135, "positions_from_the_learned_potential_A": [[3.44, 0.48, 7.32], [4.14, 1.82, 8.22], [3.99, 3.28, 7.29], [0.86, 1.38, 8.57], [1.72, 4.32, 8.7], [3.37, 4.62, 8.21], [0.91, 16.88, 9.59], [4.22, 4.97, 9.74], [3.46, 2.23, 9.76], [1.62, 0.4, 11.09], [2.65, 1.8, 11.24], [1.71, 3.22, 11.59], [3.76, 1.4, 12.55], [4.37, 4.26, 12.9], [1.1, 3.77, 13.13], [3.56, 0.0, 13.59], [1.91, 5.16, 13.82], [1.3, 2.37, 14.18], [4.19, 0.49, 15.14], [0.26, 1.88, 15.49], [4.19, 3.28, 15.85], [1.3, 1.4, 16.81], [1.91, 4.26, 17.17], [3.56, 3.77, 17.4], [1.1, 0.0, 17.86], [4.37, 5.16, 18.09], [3.76, 2.37, 18.44], [1.73, 0.49, 19.41], [2.73, 1.88, 19.76], [1.73, 3.28, 20.11], [3.76, 1.4, 21.08], [4.37, 4.26, 21.43], [1.1, 3.77, 21.67], [3.59, 0.01, 22.13], [1.89, 5.17, 22.34], [1.28, 2.37, 22.68], [4.34, 0.4, 23.67], [0.47, 1.75, 24.08], [4.32, 3.01, 24.66], [1.83, 1.39, 25.11], [1.87, 4.18, 25.55], [3.51, 3.75, 25.96], [1.79, 0.46, 26.63], [4.27, 5.27, 26.47], [3.64, 2.99, 27.62], [3.44, 6.13, 7.32], [4.14, 7.47, 8.22], [3.99, 8.93, 7.29], [0.86, 7.03, 8.57], [1.72, 9.97, 8.7], [3.37, 10.27, 8.21], [0.91, 5.58, 9.59], [4.22, 10.62, 9.74], [3.46, 7.88, 9.76], [1.62, 6.05, 11.09], [2.65, 7.46, 11.24], [1.71, 8.87, 11.59], [3.76, 7.05, 12.55], [4.37, 9.91, 12.9], [1.1, 9.42, 13.13], [3.56, 5.65, 13.59], [1.91, 10.81, 13.82], [1.3, 8.02, 14.18], [4.19, 6.14, 15.14], [0.26, 7.53, 15.49], [4.19, 8.93, 15.85], [1.3, 7.05, 16.81], [1.91, 9.91, 17.17], [3.56, 9.42, 17.4], [1.1, 5.65, 17.86], [4.37, 10.81, 18.09], [3.76, 8.02, 18.44], [1.73, 6.14, 19.41], [2.73, 7.53, 19.76], [1.73, 8.93, 20.11], [3.76, 7.05, 21.08], [4.37, 9.91, 21.43], [1.1, 9.42, 21.67], [3.55, 5.64, 22.09], [1.92, 10.79, 22.38], [1.11, 8.13, 22.87], [4.13, 6.09, 23.67], [0.03, 7.56, 24.1], [3.73, 8.76, 24.57], [1.04, 7.09, 25.46], [1.24, 9.86, 25.8], [2.98, 9.54, 25.92], [1.16, 5.55, 26.51], [3.63, 11.16, 26.19], [3.17, 8.63, 27.46], [3.44, 11.78, 7.32], [4.14, 13.12, 8.22], [3.99, 14.58, 7.29], [0.86, 12.68, 8.57], [1.72, 15.62, 8.7], [3.37, 15.92, 8.21], [0.91, 11.23, 9.59], [4.22, 16.27, 9.74], [3.46, 13.53, 9.76], [1.62, 11.7, 11.09], [2.65, 13.11, 11.24], [1.71, 14.52, 11.59], [3.76, 12.7, 12.55], [4.37, 15.56, 12.9], [1.1, 15.07, 13.13], [3.56, 11.3, 13.59], [1.91, 16.46, 13.82], [1.3, 13.67, 14.18], [4.19, 11.79, 15.14], [0.26, 13.19, 15.49], [4.19, 14.58, 15.85], [1.3, 12.7, 16.81], [1.91, 15.56, 17.17], [3.56, 15.07, 17.4], [1.1, 11.3, 17.86], [4.37, 16.46, 18.09], [3.76, 13.67, 18.44], [1.73, 11.79, 19.41], [2.73, 13.19, 19.76], [1.73, 14.58, 20.11], [3.76, 12.7, 21.08], [4.37, 15.56, 21.43], [1.1, 15.07, 21.67], [3.56, 11.3, 22.08], [1.95, 16.44, 22.39], [1.36, 13.66, 22.72], [4.21, 11.8, 23.62], [0.3, 13.15, 24.0], [4.31, 14.61, 24.37], [1.11, 12.6, 25.47], [2.44, 15.71, 26.09], [4.19, 15.5, 25.86], [0.44, 11.33, 26.61], [4.88, 0.06, 26.42], [4.65, 14.44, 27.21], [0.13, 5.44, 50.31], [2.6, 7.18, 49.56], [2.6, 1.91, 49.68], [0.13, 8.15, 47.97], [0.13, 2.94, 47.87], [2.6, 5.18, 47.13], [2.6, 0.97, 45.64], [0.13, 7.16, 45.0], [0.13, 3.8, 44.69], [2.59, 6.35, 43.25], [2.6, 3.01, 42.94], [0.13, 9.16, 42.31], [0.13, 4.92, 40.85], [2.6, 7.25, 40.22], [2.6, 2.12, 39.91], [0.13, 8.05, 38.47], [0.13, 2.92, 38.16], [2.6, 5.24, 37.53], [2.6, 1.01, 36.07], [0.13, 7.16, 35.44], [0.13, 3.8, 35.13], [2.59, 6.35, 33.69], [2.6, 3.01, 33.38], [0.24, 9.32, 32.84], [0.21, 4.35, 31.59], [1.06, 7.21, 30.72], [2.49, 1.77, 29.65], [0.67, 8.27, 27.64], [0.06, 3.03, 28.73], [3.22, 5.69, 28.79], [0.13, 13.91, 50.31], [2.6, 15.66, 49.56], [2.6, 10.39, 49.68], [0.13, 16.63, 47.97], [0.13, 11.41, 47.87], [2.6, 13.65, 47.13], [2.6, 9.45, 45.64], [0.13, 15.63, 45.0], [0.13, 12.28, 44.69], [2.59, 14.83, 43.25], [2.6, 11.48, 42.94], [0.13, 0.68, 42.31], [0.13, 13.4, 40.85], [2.6, 15.72, 40.22], [2.6, 10.6, 39.91], [0.13, 16.52, 38.47], [0.13, 11.39, 38.16], [2.6, 13.72, 37.53], [2.6, 9.48, 36.07], [0.13, 15.63, 35.44], [0.13, 12.28, 35.13], [2.59, 14.83, 33.69], [2.6, 11.48, 33.38], [0.07, 0.58, 32.58], [0.2, 13.24, 31.3], [2.49, 15.77, 30.81], [3.04, 9.66, 29.81], [4.91, 16.14, 28.87], [0.66, 11.39, 28.94], [2.42, 13.5, 27.38]], "relaxed_positions_A": [[3.44, 0.48, 7.32], [4.14, 1.82, 8.22], [3.99, 3.28, 7.29], [0.86, 1.38, 8.57], [1.72, 4.32, 8.7], [3.37, 4.62, 8.21], [0.91, 16.88, 9.59], [4.22, 4.97, 9.74], [3.46, 2.23, 9.76], [1.62, 0.4, 11.09], [2.65, 1.8, 11.24], [1.71, 3.22, 11.59], [3.76, 1.4, 12.55], [4.37, 4.26, 12.9], [1.1, 3.77, 13.13], [3.56, 0.0, 13.59], [1.91, 5.16, 13.82], [1.3, 2.37, 14.18], [4.19, 0.49, 15.14], [0.26, 1.88, 15.49], [4.19, 3.28, 15.85], [1.3, 1.4, 16.81], [1.91, 4.26, 17.17], [3.56, 3.77, 17.4], [1.1, 0.0, 17.86], [4.37, 5.16, 18.09], [3.76, 2.37, 18.44], [1.73, 0.49, 19.41], [2.73, 1.88, 19.76], [1.73, 3.28, 20.11], [3.76, 1.4, 21.08], [4.37, 4.26, 21.43], [1.1, 3.77, 21.67], [3.6, 0.01, 22.14], [1.89, 5.18, 22.31], [1.3, 2.35, 22.65], [4.35, 0.42, 23.67], [0.48, 1.77, 24.07], [4.32, 3.06, 24.56], [1.83, 1.4, 25.1], [1.9, 4.2, 25.48], [3.53, 3.75, 25.92], [1.77, 0.46, 26.63], [4.3, 5.24, 26.5], [3.72, 2.85, 27.49], [3.44, 6.13, 7.32], [4.14, 7.47, 8.22], [3.99, 8.93, 7.29], [0.86, 7.03, 8.57], [1.72, 9.97, 8.7], [3.37, 10.27, 8.21], [0.91, 5.58, 9.59], [4.22, 10.62, 9.74], [3.46, 7.88, 9.76], [1.62, 6.05, 11.09], [2.65, 7.46, 11.24], [1.71, 8.87, 11.59], [3.76, 7.05, 12.55], [4.37, 9.91, 12.9], [1.1, 9.42, 13.13], [3.56, 5.65, 13.59], [1.91, 10.81, 13.82], [1.3, 8.02, 14.18], [4.19, 6.14, 15.14], [0.26, 7.53, 15.49], [4.19, 8.93, 15.85], [1.3, 7.05, 16.81], [1.91, 9.91, 17.17], [3.56, 9.42, 17.4], [1.1, 5.65, 17.86], [4.37, 10.81, 18.09], [3.76, 8.02, 18.44], [1.73, 6.14, 19.41], [2.73, 7.53, 19.76], [1.73, 8.93, 20.11], [3.76, 7.05, 21.08], [4.37, 9.91, 21.43], [1.1, 9.42, 21.67], [3.55, 5.64, 22.1], [1.92, 10.8, 22.36], [1.12, 8.11, 22.83], [4.14, 6.09, 23.67], [0.05, 7.56, 24.1], [3.74, 8.76, 24.51], [1.05, 7.09, 25.45], [1.25, 9.84, 25.72], [2.98, 9.52, 25.89], [1.2, 5.53, 26.5], [3.66, 11.13, 26.15], [3.16, 8.6, 27.41], [3.44, 11.78, 7.32], [4.14, 13.12, 8.22], [3.99, 14.58, 7.29], [0.86, 12.68, 8.57], [1.72, 15.62, 8.7], [3.37, 15.92, 8.21], [0.91, 11.23, 9.59], [4.22, 16.27, 9.74], [3.46, 13.53, 9.76], [1.62, 11.7, 11.09], [2.65, 13.11, 11.24], [1.71, 14.52, 11.59], [3.76, 12.7, 12.55], [4.37, 15.56, 12.9], [1.1, 15.07, 13.13], [3.56, 11.3, 13.59], [1.91, 16.46, 13.82], [1.3, 13.67, 14.18], [4.19, 11.79, 15.14], [0.26, 13.19, 15.49], [4.19, 14.58, 15.85], [1.3, 12.7, 16.81], [1.91, 15.56, 17.17], [3.56, 15.07, 17.4], [1.1, 11.3, 17.86], [4.37, 16.46, 18.09], [3.76, 13.67, 18.44], [1.73, 11.79, 19.41], [2.73, 13.19, 19.76], [1.73, 14.58, 20.11], [3.76, 12.7, 21.08], [4.37, 15.56, 21.43], [1.1, 15.07, 21.67], [3.57, 11.3, 22.1], [1.94, 16.44, 22.38], [1.37, 13.66, 22.7], [4.22, 11.82, 23.62], [0.32, 13.17, 24.01], [4.34, 14.63, 24.34], [1.14, 12.61, 25.46], [2.42, 15.73, 26.05], [4.17, 15.49, 25.85], [0.47, 11.3, 26.56], [4.88, 0.05, 26.41], [4.63, 14.43, 27.19], [0.22, 5.32, 50.24], [2.69, 7.07, 49.48], [2.69, 1.8, 49.61], [0.23, 8.04, 47.9], [0.22, 2.82, 47.8], [2.69, 5.07, 47.06], [2.69, 0.86, 45.57], [0.22, 7.04, 44.93], [0.22, 3.69, 44.62], [2.69, 6.24, 43.18], [2.69, 2.9, 42.87], [0.22, 9.05, 42.24], [0.22, 4.81, 40.78], [2.69, 7.13, 40.15], [2.69, 2.01, 39.84], [0.23, 7.93, 38.4], [0.23, 2.8, 38.09], [2.69, 5.13, 37.46], [2.69, 0.89, 36.0], [0.22, 7.04, 35.37], [0.22, 3.69, 35.06], [2.69, 6.24, 33.62], [2.69, 2.9, 33.31], [0.31, 9.2, 32.85], [0.27, 4.17, 31.53], [0.78, 7.1, 30.61], [2.54, 1.74, 29.58], [0.66, 8.26, 27.62], [0.12, 3.08, 28.59], [3.19, 5.78, 28.84], [0.22, 13.8, 50.24], [2.69, 15.55, 49.48], [2.69, 10.28, 49.61], [0.23, 16.51, 47.9], [0.22, 11.3, 47.8], [2.69, 13.54, 47.06], [2.69, 9.34, 45.57], [0.22, 15.52, 44.93], [0.22, 12.17, 44.62], [2.69, 14.72, 43.18], [2.69, 11.37, 42.87], [0.22, 0.57, 42.24], [0.22, 13.28, 40.78], [2.69, 15.61, 40.15], [2.69, 10.48, 39.84], [0.23, 16.41, 38.4], [0.23, 11.28, 38.09], [2.69, 13.6, 37.46], [2.69, 9.37, 36.0], [0.22, 15.52, 35.37], [0.22, 12.17, 35.06], [2.69, 14.72, 33.62], [2.69, 11.37, 33.31], [0.17, 0.44, 32.57], [0.21, 13.14, 31.24], [2.47, 15.65, 30.71], [3.06, 9.65, 29.84], [4.91, 16.14, 28.86], [0.66, 11.31, 28.88], [2.37, 13.54, 27.46]], "largest_force_eV_per_A": 0.021}, "notes_on_the_results": {"warnings": ["The joined cell has next to no gap in r²SCAN, so the offsets depend on how the states there are filled.", "The joined cell has rearranged, moving an atom of Si in Sr₂Si by 1.9 Å, and another search could end elsewhere.", "Alone, the slab of GeO₂ has rearranged, moving an atom of O by 3.0 Å. Its bare levels are that slab's, and the work is measured against it."]}, "run_times": ["structure search with the learned potential PET-MAD and D3 (195 atoms): 763 s on 16 vCPUs (AMD EPYC).", "r²SCAN+rVV10 potentials and edges of a bulk crystal in our DFT code, 2 runs (9 to 12 atoms): 4 to 6 s each on 16 vCPUs (AMD EPYC).", "HSE06 band edges of a bulk crystal in our DFT code, 2 runs (9 to 12 atoms): 9 to 10 s each on 16 vCPUs (AMD EPYC).", "r²SCAN+rVV10 relaxation of a slab in our DFT code, 5 runs (60 to 195 atoms): 34 to 1,857 s each on 16 vCPUs (AMD EPYC).", "r²SCAN+rVV10 single point of a slab in our DFT code, 5 runs (60 to 195 atoms): 32 to 410 s each on 16 vCPUs (AMD EPYC, Intel Xeon)."]}